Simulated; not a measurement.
{"formula": "ZnCm6Si2S14", "space_group": "P3", "property": "Bader charges", "method": {"name": "r²SCAN, with Bader's analysis of the density", "program": "our DFT code", "known_error": "In our tests on over 100 crystals, our DFT code's and VASP's mean charges of an element differed by 0.01 e in the median, and by about 0.3 e at most, in perchlorates, where our DFT code's match a calculation with all the electrons."}, "notes": ["Sites are numbered by element in the order of the structure's list, and are given only where an element's atoms differ by 0.05 e or more.", "A Bader charge is not an oxidation state: in a salt it's usually smaller, and in an alloy it also counts how the atoms share the space.", "Our own script averages the atoms' charges, and gives any maximum of the density on a bond between two like atoms of a non-metal or metalloid to those atoms.", "The values leave out spin–orbit coupling.", "The remaining notes are on the crystal's structure and ground state.", "Nearly all the compounds of Cm from which the hull is built are copies of like elements' compounds, so a missing competing phase is likelier than usual.", "The gap in r²SCAN is typically 20 to 30% too narrow, by our tests.", "With spin–orbit coupling a gap in r²SCAN is usually too narrow, so it needn't be nearer the real one than the gap without.", "r²SCAN can choose the wrong magnetic order, or give one to a crystal that really has none."], "caution": "The crystal's structure or ground state is in some doubt; see the notes after the results.", "values": {"mean_charges_e": {"Zn": 0.98, "Cm": 1.89, "Si": 2.72, "S": -1.27}, "charges_of_unlike_sites_e": {"S1": -1.36, "S2": -1.37, "S3": -1.18, "S4": -1.32, "S5": -1.2, "S6": -1.32}, "mean_basin_volumes_Å3": {"Zn": 11.1, "Cm": 19.2, "Si": 5.3, "S": 25.9}}, "structure": {"cell": {"a": 10.046, "c": 5.705}, "sites": [["Zn", "1a", 0, 0, 0.0002], ["Cm", "3d", 0.126, 0.356, 0.2449], ["Cm", "3d", 0.3574, 0.2302, 0.7409], ["Si", "1b", "1/3", "2/3", 0.6602], ["Si", "1c", "2/3", "1/3", 0.1524], ["S", "1b", "1/3", "2/3", 0.027], ["S", "1c", "2/3", "1/3", 0.52], ["S", "3d", 0.0887, 0.2458, 0.7759], ["S", "3d", 0.11, 0.5866, 0.515], ["S", "3d", 0.2472, 0.1603, 0.2553], ["S", "3d", 0.5235, 0.1098, 0.0089]], "relaxed_in": "r²SCAN", "starting_structure": "a guess, made by putting other elements into another crystal's structure, with its cell estimated from like compounds, by learned potentials and a fit to DFT's volumes"}, "ground_state": {"method": "r²SCAN", "program": "our DFT code", "energy_above_hull_meV_per_atom": 0, "magnetic_order": "ferrimagnetic", "kind_of_order_is_decided_in_this_method": false}, "notes_on_the_results": {"notes": ["The remaining notes are on the crystal's structure and ground state.", "The magnetic order is undecided, since the lowest states are too close to rank with confidence. Its opposed Cm moments are equal, as in an antiferromagnet, and it counts as ferrimagnetic only because no symmetry relates their sites."]}, "run_times": {"this_property": ["Our DFT code, r²SCAN single point with Bader charges (23 atoms, 112 k-points, spin-polarised): 1.8 min on 16 vCPUs (Intel Xeon)."]}}